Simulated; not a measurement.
{"series": "Covers on the 1.13 nm (11-20) film of MoP (WC type)", "what_changes": "the element on its upper face, at 5.6 atoms per nm²", "about": "These values are gathered from the members' own records, and the series may have further members that aren't given here. A pair of members is compared in the methods that have both. The methods disagree on it if two put it in opposite orders, each by more than any stated margin, and it's otherwise too close to tell if one is within that margin. Signs are counted likewise. A percentage is null where the mean size is within the margin. Agreement between methods doesn't show that they're right.", "quantities": [{"quantity": "the change in the ballistic conductance along [0001], in % of the bare film's", "methods_and_checks": [{"for": ["Cl", "F", "N", "O"], "about": "Plane-wave DFT in VASP, for perfect, free-standing cuts through the crystal, relaxed in r²SCAN, and scaled to each other method's lattice. The cover has one atom in each repeat of the bare film, or 5.6 per nm². It's perfectly ordered, so it changes the bands but scatters nothing. Its atoms lie 3.2 Å apart, in rows that are 5.6 Å apart and run at 0° to [0001] and 90° to [1-100]. PBEsol+SOC has spin–orbit coupling. Sizes are nominal. The ballistic conductance counts the open channels at 300 K, and isn't a resistivity. It hasn't been checked against measurements."}, {"for": ["H"], "about": "Plane-wave DFT in VASP, for perfect, free-standing cuts through the crystal, relaxed in r²SCAN, and scaled to each other method's lattice. The cover has one atom in each repeat of the bare film, or 5.6 per nm². It's perfectly ordered, so it changes the bands but scatters nothing. Its atoms lie 3.2 Å apart, in rows that are 5.6 Å apart and run at 0° to [0001] and 90° to [1-100]. Sizes are nominal. The ballistic conductance counts the open channels at 300 K, and isn't a resistivity. It hasn't been checked against measurements."}], "members": [{"member": "Cl", "note": "It has moments in r²SCAN, unlike the bulk in these runs. r²SCAN tends to overestimate a metal's moments, so they may be too large or spurious. The methods differ by over half on the largest moment, which is part of their spread. PBEsol's state has some spin, which PBEsol+SOC leaves out, so their difference needn't have the size, or even the sign, of spin–orbit coupling's own effect. Cl atoms this close in their rows probably repel one another, so they bind more weakly than in a sparser cover, and their overlap may be much of the change in conductance. Of the bare film. In PBEsol and RPBE the conductance changes by over half within 0.1 eV of the chemical potential, so a small error in the levels would move it much.", "r²SCAN": 1.0, "PBEsol": 23.0, "RPBE": 18.0, "PBEsol+SOC": 24.0}, {"member": "F", "note": "It has moments in r²SCAN, unlike the bulk in these runs. r²SCAN tends to overestimate a metal's moments, so they may be too large or spurious. The methods differ by over half on the largest moment, which is part of their spread. Of the bare film. In PBEsol and RPBE the conductance changes by over half within 0.1 eV of the chemical potential, so a small error in the levels would move it much.", "r²SCAN": 10.0, "PBEsol": 29.0, "RPBE": 35.0, "PBEsol+SOC": 31.0}, {"member": "H", "note": "It has moments in r²SCAN, unlike the bulk in these runs. r²SCAN tends to overestimate a metal's moments, so they may be too large or spurious. The methods differ by over half on the largest moment, which is part of their spread. Of the bare film. In PBEsol and RPBE the conductance changes by over half within 0.1 eV of the chemical potential, so a small error in the levels would move it much.", "r²SCAN": -9.0, "PBEsol": 14.0, "RPBE": 16.0}, {"member": "N", "note": "It has moments in r²SCAN, unlike the bulk in these runs. r²SCAN tends to overestimate a metal's moments, so they may be too large or spurious. The methods differ by over half on the largest moment, which is part of their spread. Of the bare film. In PBEsol and RPBE the conductance changes by over half within 0.1 eV of the chemical potential, so a small error in the levels would move it much.", "r²SCAN": -10.0, "PBEsol": 9.0, "RPBE": 11.0, "PBEsol+SOC": 11.0}, {"member": "O", "note": "It has moments in r²SCAN, unlike the bulk in these runs. r²SCAN tends to overestimate a metal's moments, so they may be too large or spurious. The methods differ by over half on the largest moment, which is part of their spread. PBEsol's state has some spin, which PBEsol+SOC leaves out, so their difference needn't have the size, or even the sign, of spin–orbit coupling's own effect. Of the bare film. In PBEsol and RPBE the conductance changes by over half within 0.1 eV of the chemical potential, so a small error in the levels would move it much.", "r²SCAN": 1.0, "PBEsol": -2.0, "RPBE": 0.0, "PBEsol+SOC": 1.0}], "agreement": {"margin": 3.0, "all methods": {"on_each_member's_sign": {"agree": 1, "disagree": 2, "too_close_to_tell": 2}, "on_each_pair's_order": {"agree": 5, "disagree": 2, "too_close_to_tell": 3}}, "PBEsol against r²SCAN": {"on_each_member's_sign": {"agree": 1, "disagree": 2, "too_close_to_tell": 2}, "on_each_pair's_order": {"agree": 6, "disagree": 2, "too_close_to_tell": 2}, "mean_difference": 16.0, "mean_absolute_difference_as_percent_of_the_mean_size": 277.4, "mean_absolute_difference_in_changes_between_members_as_percent_of_their_mean_size": 110.0}, "RPBE against r²SCAN": {"on_each_member's_sign": {"agree": 1, "disagree": 2, "too_close_to_tell": 2}, "on_each_pair's_order": {"agree": 5, "disagree": 2, "too_close_to_tell": 3}, "mean_difference": 17.4, "mean_absolute_difference_as_percent_of_the_mean_size": 287.1, "mean_absolute_difference_in_changes_between_members_as_percent_of_their_mean_size": 120.0}, "PBEsol+SOC against r²SCAN": {"on_each_member's_sign": {"agree": 1, "disagree": 1, "too_close_to_tell": 2}, "on_each_pair's_order": {"agree": 4, "disagree": 1, "too_close_to_tell": 1}, "mean_difference": 16.2, "mean_absolute_difference_as_percent_of_the_mean_size": 295.5, "mean_absolute_difference_in_changes_between_members_as_percent_of_their_mean_size": 115.0}}}, {"quantity": "the change in the ballistic conductance along [1-100], in % of the bare film's", "methods_and_checks": [{"for": ["Cl", "F", "N", "O"], "about": "Plane-wave DFT in VASP, for perfect, free-standing cuts through the crystal, relaxed in r²SCAN, and scaled to each other method's lattice. The cover has one atom in each repeat of the bare film, or 5.6 per nm². It's perfectly ordered, so it changes the bands but scatters nothing. Its atoms lie 3.2 Å apart, in rows that are 5.6 Å apart and run at 0° to [0001] and 90° to [1-100]. PBEsol+SOC has spin–orbit coupling. Sizes are nominal. The ballistic conductance counts the open channels at 300 K, and isn't a resistivity. It hasn't been checked against measurements."}, {"for": ["H"], "about": "Plane-wave DFT in VASP, for perfect, free-standing cuts through the crystal, relaxed in r²SCAN, and scaled to each other method's lattice. The cover has one atom in each repeat of the bare film, or 5.6 per nm². It's perfectly ordered, so it changes the bands but scatters nothing. Its atoms lie 3.2 Å apart, in rows that are 5.6 Å apart and run at 0° to [0001] and 90° to [1-100]. Sizes are nominal. The ballistic conductance counts the open channels at 300 K, and isn't a resistivity. It hasn't been checked against measurements."}], "members": [{"member": "Cl", "note": "It has moments in r²SCAN, unlike the bulk in these runs. r²SCAN tends to overestimate a metal's moments, so they may be too large or spurious. The methods differ by over half on the largest moment, which is part of their spread. PBEsol's state has some spin, which PBEsol+SOC leaves out, so their difference needn't have the size, or even the sign, of spin–orbit coupling's own effect. Cl atoms this close in their rows probably repel one another, so they bind more weakly than in a sparser cover, and their overlap may be much of the change in conductance. Of the bare film. In PBEsol and RPBE the conductance changes by over half within 0.1 eV of the chemical potential, so a small error in the levels would move it much.", "r²SCAN": -6.0, "PBEsol": 44.0, "RPBE": 31.0, "PBEsol+SOC": 38.0}, {"member": "F", "note": "It has moments in r²SCAN, unlike the bulk in these runs. r²SCAN tends to overestimate a metal's moments, so they may be too large or spurious. The methods differ by over half on the largest moment, which is part of their spread. Of the bare film. In PBEsol and RPBE the conductance changes by over half within 0.1 eV of the chemical potential, so a small error in the levels would move it much.", "r²SCAN": -26.0, "PBEsol": -6.0, "RPBE": -5.0, "PBEsol+SOC": -9.0}, {"member": "H", "note": "It has moments in r²SCAN, unlike the bulk in these runs. r²SCAN tends to overestimate a metal's moments, so they may be too large or spurious. The methods differ by over half on the largest moment, which is part of their spread. Of the bare film. In PBEsol and RPBE the conductance changes by over half within 0.1 eV of the chemical potential, so a small error in the levels would move it much.", "r²SCAN": -16.0, "PBEsol": 14.0, "RPBE": 6.0}, {"member": "N", "note": "It has moments in r²SCAN, unlike the bulk in these runs. r²SCAN tends to overestimate a metal's moments, so they may be too large or spurious. The methods differ by over half on the largest moment, which is part of their spread. Of the bare film. In PBEsol and RPBE the conductance changes by over half within 0.1 eV of the chemical potential, so a small error in the levels would move it much.", "r²SCAN": -11.0, "PBEsol": 34.0, "RPBE": 31.0, "PBEsol+SOC": 28.0}, {"member": "O", "note": "It has moments in r²SCAN, unlike the bulk in these runs. r²SCAN tends to overestimate a metal's moments, so they may be too large or spurious. The methods differ by over half on the largest moment, which is part of their spread. PBEsol's state has some spin, which PBEsol+SOC leaves out, so their difference needn't have the size, or even the sign, of spin–orbit coupling's own effect. Of the bare film. In PBEsol and RPBE the conductance changes by over half within 0.1 eV of the chemical potential, so a small error in the levels would move it much.", "r²SCAN": -6.0, "PBEsol": 9.0, "RPBE": 8.0, "PBEsol+SOC": 6.0}], "agreement": {"margin": 3.0, "all methods": {"on_each_member's_sign": {"agree": 1, "disagree": 4}, "on_each_pair's_order": {"agree": 6, "disagree": 2, "too_close_to_tell": 2}}, "PBEsol against r²SCAN": {"on_each_member's_sign": {"agree": 1, "disagree": 4}, "on_each_pair's_order": {"agree": 7, "disagree": 2, "too_close_to_tell": 1}, "mean_difference": 32.0, "mean_absolute_difference_as_percent_of_the_mean_size": 246.2, "mean_absolute_difference_in_changes_between_members_as_percent_of_their_mean_size": 190.0}, "RPBE against r²SCAN": {"on_each_member's_sign": {"agree": 1, "disagree": 4}, "on_each_pair's_order": {"agree": 6, "disagree": 1, "too_close_to_tell": 3}, "mean_difference": 27.2, "mean_absolute_difference_as_percent_of_the_mean_size": 209.2, "mean_absolute_difference_in_changes_between_members_as_percent_of_their_mean_size": 144.0}, "PBEsol+SOC against r²SCAN": {"on_each_member's_sign": {"agree": 1, "disagree": 3}, "on_each_pair's_order": {"agree": 4, "disagree": 1, "too_close_to_tell": 1}, "mean_difference": 28.0, "mean_absolute_difference_as_percent_of_the_mean_size": 228.6, "mean_absolute_difference_in_changes_between_members_as_percent_of_their_mean_size": 181.5}}}]}